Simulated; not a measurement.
{"formula": "Sc3RuAu2", "space_group": "P4/mmm", "property": "orbital make-up of the electronic states", "method": {"name": "r²SCAN, with Löwdin's projections of the states", "program": "our DFT code", "known_error": "In our tests on 61 crystals, our DFT code and VASP agreed within 0.05 eV on a centre and 1 point on a share nine times in ten, but another choice of orbitals often changes a share by 10 to 60% of itself, and typically moves a centre by 0.1 eV, or by 0.3 for an early metal's d and 0.7 for a metal's p."}, "notes": ["Our DFT code projects the states on free atoms' orbitals, made orthogonal by Löwdin's method, and our own script averages over energy, so counts and shares are approximate.", "A shell's centre is the mean energy of the middle 80% of its filled states, over all its element's atoms, and its marks are the means around their 10% and 90% points. Its count includes its share of the bonds, so a formally empty shell has one too.", "Energies are from the Fermi level, and states are counted down to −12 eV, or −17 for Sc 3d. A shell may have gaps between its marks, so its centre is a mean and needn't be a level. Weight in a distant band can pull a mark far out, and the centre too.", "Densities of states are of both spins, and are converged to about 5%, except beside narrow peaks and in dips. Those at the Fermi level are averaged over about 0.1 eV, so beside a steep edge they take in its tail.", "The rest of the states lies in shells that aren't named, such as most elements' outer s, or in no orbital, as between the atoms. Most metals' empty p shells aren't projected on, so their neighbours' counts and shares take in part of that weight.", "The d shell of Sc is wide enough to take in part of the neighbours' states, so its weight in the filled states and at the Fermi level can be too high.", "These states are calculated without spin–orbit coupling, which would split Au 5d."], "values": {"filled_shells": {"Sc 3d": {"electrons_per_atom": 1.8, "centre_eV": -2.27, "lower_mark_eV": -5.5, "upper_mark_eV": -0.3}, "Ru 4d": {"electrons_per_atom": 7.5, "centre_eV": -2.06, "lower_mark_eV": -3.2, "upper_mark_eV": -1.2}, "Au 5d": {"electrons_per_atom": 9.6, "centre_eV": -5.25, "lower_mark_eV": -6.0, "upper_mark_eV": -4.1}}, "states_at_the_fermi_level_per_eV_per_atom": 0.56, "mean_states_per_eV_per_atom_in_ranges_from_the_fermi_level": {"−1.5 to 0 eV": 0.61, "−0.3 to 0 eV": 0.6, "0 to 0.3 eV": 0.56, "0 to 1.5 eV": 0.76}, "shares_at_the_fermi_level_percent": {"Sc 3d": 50, "Ru 4d": 8, "Au 5d": 6, "the rest": 36}, "states_at_the_fermi_level_per_eV_per_atom_of_its_element": {"Sc 3d": 0.57, "Ru 4d": 0.27, "Au 5d": 0.093}}, "structure": {"cell": {"a": 3.282, "c": 10.193}, "sites": [["Sc", "1a", 0, 0, 0], ["Sc", "2g", 0, 0, 0.3499], ["Ru", "1d", 0.5, 0.5, 0.5], ["Au", "2h", 0.5, 0.5, 0.174]], "relaxed_in": "r²SCAN", "starting_structure": "a guess, made by putting other elements into a known structure and scaling its cell"}, "ground_state": {"method": "r²SCAN", "program": "our DFT code", "energy_above_hull_meV_per_atom": 5, "magnetic_order": "none"}, "notes_on_the_results": {"notes": ["Within 1.5 eV of the Fermi level the density of states, per eV and atom and averaged over about 0.1 eV, is highest (1.16) at the lower end of that range. Within 1.5 eV of the Fermi level it is lowest (0.38) at −0.60 eV."]}, "run_times": {"this_property": ["Our DFT code, r²SCAN single point with density of states (6 atoms, 484 k-points, 2,800-point k-mesh for the density of states): 36 s on 4 vCPUs (AMD EPYC)."]}}